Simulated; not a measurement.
{"formula": "FrTlAs", "space_group": "P-1", "property": "band gap", "method": {"name": "HSE06, without phonons or spin–orbit coupling, but for the values that name the coupling", "program": "dft", "known_error": "In our tests on 27 semiconductors to which it gave under 1 eV, HSE06 missed the measured gap by 0.2 eV on average."}, "notes": ["HSE06's band edges were sought on its k-mesh, at points where the ground state's bands lie at or near their edges, and where its own levels pointed to a narrower gap. So a place that symmetry doesn't fix is usually taken from those bands, and is only rough.", "The change that spin–orbit coupling makes to the gap is from HSE06 made self-consistent with it.", "Coordinates of k are in the reciprocal axes of the conventional cell.", "The remaining notes are on the crystal's structure and ground state.", "Nearly all the compounds of Fr from which the hull is built are copies of like elements' compounds, so a missing competing phase is likelier than usual."], "caution": "Some of these results are doubtful; see the notes after them.", "values": {"band_gap_eV": 0.18, "gap_type": "indirect", "valence_top_at": "zone-boundary point k = (0.5, 0.5, 0.5)", "conduction_bottom_at": "near k = (0.06, 0.52, 0.49)", "least_direct_gap_eV": 0.55, "least_direct_gap_at": "near k = (0.02, 0.52, 0.49)", "band_gap_with_spin_orbit_eV": 0.19, "least_direct_gap_with_spin_orbit_eV": 0.54}, "structure": {"cell": {"a": 4.6, "b": 7.774, "c": 7.828, "alpha": 60.65, "beta": 74.94, "gamma": 73.56}, "sites": [["Fr", "2i", 0.1796, 0.3227, 0.3098], ["Tl", "2i", 0.4846, 0.7877, 0.2244], ["As", "2i", 0.139, 0.9108, 0.9007]], "relaxed_in": "r²SCAN+rVV10", "starting_structure": "a guess, made by putting other elements into another crystal's structure, with its cell estimated from like compounds, by learned potentials and a fit to DFT's volumes"}, "ground_state": {"method": "r²SCAN+rVV10", "program": "dft", "energy_above_hull_meV_per_atom": 0, "band_gap_eV": 0.0, "band_gap_with_spin_orbit_eV": 0.0, "magnetic_order": "none"}, "notes_on_the_results": {"notes": ["In so narrow a gap the coupling may have inverted the bands, which this calculation doesn't check.", "The remaining notes are on the crystal's structure and ground state.", "The ground state's bands, in r²SCAN+rVV10, touch or overlap only slightly, and that functional can close a real gap."]}, "run_times": {"this_property": ["HSE06 single point with band energies, 12 runs (6 atoms): from 13 s (24 k-points, bands at 15 k-points) to 49 s (72 k-points, bands at 15 k-points) on 16 vCPUs, summing to 5.3 min.", "HSE06+SOC single point with band energies, 3 runs (6 atoms, 45 k-points): from 13 min (bands at 3 k-points) to 90 min (bands at 15 k-points) on 32 vCPUs (Intel Xeon), summing to 2.4 h.", "Together these used 79 vCPU-hours."]}}